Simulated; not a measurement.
{"subject": "Diffusion of the Si vacancy along the coincidence interface of B20 CoSi(001) with O-terminated α-quartz SiO2(0001)", "series": ["Vacancies, alone or with a guest, diffusing along the coincidence interface of B20 CoSi(001) with O-terminated α-quartz SiO2(0001), in which the moving element changes", "Diffusion of the Si vacancy along interfaces of CoSi (B20), in which the liner or cap changes"], "method": "Plane-wave PAW r²SCAN, at a cutoff of 540 eV, with no spin–orbit coupling, zero-point energy, tunnelling or entropy. The periodic cell has 281 sites and one defect, 8.8 Å from its images. Its size is fixed, as are the atoms at its second interface, 11.4 Å away. The perfect crystal's cell has 128 sites, and meshes that are about as dense. A learned potential proposed the defect's forms and the hops between them, some of several atoms at once, from 4.5 Å into the CoSi, where heights are negative, to 1.0 Å beyond the interface. Any Si site of the SiO2 in that zone counted as the wire's do. An optimiser of ours then relaxed on r²SCAN's forces the forms that might be lowest, and the forms and saddles of the lowest routes, aiming at 0.03 eV/Å, on 3 k-points and with a Gaussian smearing of 0.25 eV. Those runs had no spin. Hops in which atoms pass from site to site in a ring round the cell, or that take an antisite about half its width from the rest of the defect, were left out. Each relaxed hop was traced from end to end, in steps that move no atom by more than about 1 Å, so a short one may have no points but its ends and its top. No frequencies were calculated. Each energy is a single point on 18 k-points, with a search for lower electronic states, extrapolated from a smearing of 0.15 eV. There the program solves a few k-points and interpolates to the rest, and the search's trials take a coarser mesh. The other methods are such single points on r²SCAN's deciding structures, on 18 k-points, scaled to their own volume of CoSi: PBEsol (510 eV, lengths × 1.0007) and RPBE (510 eV, lengths × 1.0174). Lengths, charges and moments are r²SCAN's. A route is a chain of hops that carries the defect on without end, at least partly along the named direction, and its migration barrier is its highest point over that defect's lowest form. Either element could hop into the vacancy, making antisites near it (up to three in the search's starts), so the defect is any such group that lacks one Si atom, and it travels whole. Routes that need a second vacancy are left out. The clean interface has the crystal's composition, and a strongly bound defect may mean that a real one doesn't. Each migration barrier counts from the lowest state in its own cell, so where the interface binds the mover it can have a higher one than the crystal and still carry more.", "known_errors": "In random cases without a gap, a second search, twice as hard and on another potential, changed the easiest direction's value by 0.03 eV on average (2% of the mean value), and by over 0.1 eV in 4 of 32, and the other direction's by 0.02 eV on average (1% of the mean value), and by over 0.1 eV in 3 of 32. In tests, mostly of metals' grain boundaries, a new search in a cell of about twice the area changed the easiest direction's value by 0.15 eV on average (8% of the mean value), and by over 0.1 eV in 7 of 12, and the other direction's by 0.13 eV on average (6% of the mean value), and by over 0.1 eV in 3 of 11. One ordered boundary or interface at 0 K isn't a real one, which is more disordered and has many routes. ", "lab_check": "This sort missed its lab check, of activation energies along wires' interfaces. Differences between liners or caps were off by 0.39 eV, or 128% of their measured size. Real liners and caps are often amorphous, and ours are crystals.", "clean_interface": {"method": "r²SCAN", "surface_cells_of_wire_and_partner": [8, 7], "angle_between_their_shortest_lattice_vectors_deg": 0.0, "wire_strain_percent": 0, "partner_principal_strains_percent": [2.9, 1.8], "wire_thickness_A": 11.4, "partner_thickness_A": 11.0, "wire_atoms_in_a_full_layer": 32, "wire_atoms_added_at_the_interface": 2, "wires_outer_layers": [{"atoms": 34, "spacing_from_the_partners_first_layer_A": 1.99}], "pairs_across_the_interface": {"Co-O": {"shortest_A": 1.89, "within_2.3_A": {"pairs_per_nm2": 2.6, "mean_A": 2.13}}, "Co-Si": {"shortest_A": 3.05}, "Si-O": {"shortest_A": 1.63, "within_2.12_A": {"pairs_per_nm2": 9.1, "mean_A": 1.69}}, "Si-Si": {"shortest_A": 2.9}}, "work_of_parting_one_layer_within_the_wire_J_m2": 3.19, "partner": "Every layer of it has distorted, by 0.24 to 0.76 Å.", "doubts": ["Some of these results are doubtful; see the notes after them."], "found_by": "learned potentials' searches over translations and the number of the wire's formula units, with the lowest forms relaxed in r²SCAN. The orientation and termination were chosen, and the interface was kept sharp.", "antisites": "The clean interface already has Si on a site of the crystal's Co (0.2 Å from the plane) and Co on a site of the crystal's Si (1.7 Å from the plane). Sites here are named by their atoms in the clean cell. So a guest or vacancy in such an atom's place is really on the other sublattice, and its binding includes that antisite's removal, while the other element in its place restores the crystal's order.", "notes_on_the_results": {"doubts": ["It has an electronic state 2.21 eV a cell below the one in which it was relaxed."]}}, "doubts": ["Some of these results are doubtful; see the notes after them."], "in_the_perfect_crystal": [{"defect": "the Si vacancy", "searched": {"PET-MAD": {"starts": 277, "forms": 213, "paths": 27}, "r²SCAN": {"forms": 8, "paths": 1}}, "forms": [{"form": "A", "emptiest_Si_site_before_it_was_emptied": {"neighbours_A": {"Co": [2.29, 2.31, 2.31, 2.31, 2.4, 2.4, 2.4], "Si": [2.71, 2.71, 2.71, 2.71, 2.71, 2.71]}, "next_atom_beyond_those_A": 3.59, "Voronoi_volume_A3": 10.6}, "nearest_atom_to_that_site_now_A": 2.31, "over_the_lowest_form_eV": {"r²SCAN": 0.0}}, {"form": "B", "antisites": ["Co on Si, 2.3 Å from the empty site"], "element_of_the_empty_site": "Co", "emptiest_Co_site_before_it_was_emptied": {"neighbours_A": {"Si": [2.29, 2.31, 2.31, 2.31, 2.4, 2.4, 2.4], "Co": [2.7, 2.7, 2.7, 2.7, 2.7, 2.7]}, "next_atom_beyond_those_A": 3.59, "Voronoi_volume_A3": 10.5}, "nearest_atom_to_that_site_now_A": 2.1, "over_the_lowest_form_eV": {"r²SCAN": 0.57}}, {"form": "C", "antisites": ["Co on Si, 2.4 Å from the empty site"], "element_of_the_empty_site": "Co", "emptiest_Co_site_before_it_was_emptied": {"neighbours_A": {"Si": [2.29, 2.31, 2.31, 2.31, 2.4, 2.4, 2.4], "Co": [2.7, 2.7, 2.7, 2.7, 2.7, 2.7]}, "next_atom_beyond_those_A": 3.59, "Voronoi_volume_A3": 10.5}, "nearest_atom_to_that_site_now_A": 2.12, "over_the_lowest_form_eV": {"r²SCAN": 0.61}}, {"form": "D", "antisites": ["Co on Si, 3.6 Å from the empty site"], "element_of_the_empty_site": "Co", "emptiest_Co_site_before_it_was_emptied": {"neighbours_A": {"Si": [2.29, 2.31, 2.31, 2.31, 2.4, 2.4, 2.4], "Co": [2.7, 2.7, 2.7, 2.7, 2.7, 2.7]}, "next_atom_beyond_those_A": 3.59, "Voronoi_volume_A3": 10.5}, "nearest_atom_to_that_site_now_A": 2.19, "over_the_lowest_form_eV": {"r²SCAN": 0.73}}, {"form": "E", "antisites": ["Co on Si, 4.2 Å from the empty site"], "element_of_the_empty_site": "Co", "emptiest_Co_site_before_it_was_emptied": {"neighbours_A": {"Si": [2.29, 2.31, 2.31, 2.31, 2.4, 2.4, 2.4], "Co": [2.7, 2.7, 2.7, 2.7, 2.7, 2.7]}, "next_atom_beyond_those_A": 3.59, "Voronoi_volume_A3": 10.5}, "nearest_atom_to_that_site_now_A": 2.18, "over_the_lowest_form_eV": {"r²SCAN": 0.76}}, {"form": "F", "antisites": ["Co on Si, 4.5 Å from the empty site"], "element_of_the_empty_site": "Co", "emptiest_Co_site_before_it_was_emptied": {"neighbours_A": {"Si": [2.29, 2.31, 2.31, 2.31, 2.4, 2.4, 2.4], "Co": [2.7, 2.7, 2.7, 2.7, 2.7, 2.7]}, "next_atom_beyond_those_A": 3.59, "Voronoi_volume_A3": 10.5}, "nearest_atom_to_that_site_now_A": 2.2, "over_the_lowest_form_eV": {"r²SCAN": 0.79}}, {"form": "G", "antisites": ["Co on Si, 4.1 Å from the empty site"], "element_of_the_empty_site": "Co", "emptiest_Co_site_before_it_was_emptied": {"neighbours_A": {"Si": [2.29, 2.31, 2.31, 2.31, 2.4, 2.4, 2.4], "Co": [2.7, 2.7, 2.7, 2.7, 2.7, 2.7]}, "next_atom_beyond_those_A": 3.59, "Voronoi_volume_A3": 10.5}, "nearest_atom_to_that_site_now_A": 2.24, "over_the_lowest_form_eV": {"r²SCAN": 0.83}}], "main_hops": [{"hop": 1, "between_forms": ["A", "A"], "atoms_that_move_A": [["Si", 2.51]], "Si_at_the_top": {"neighbours_A": {"Co": [2.1, 2.17, 2.21, 2.4, 2.45], "Si": [2.28]}, "next_atom_beyond_those_A": 2.88, "Voronoi_volume_A3": 12.8, "Bader_charge_e": 0.68, "moment_muB": 0.0}, "top_over_its_two_ends_eV": {"r²SCAN": [1.07, 1.07]}, "top_over_the_lowest_form_eV": {"r²SCAN": 1.07}}], "lowest_route_in_any_direction": {"hops_in_a_repeat": 2, "repeat_A": 4.38, "highest_hop": 1, "migration_barrier_eV": {"r²SCAN": 1.07, "PBEsol": 1.03, "RPBE": 0.92}}}], "at_the_interface": [{"defect": "the Si vacancy", "searched": {"PET-MAD": {"starts": 818, "forms": 330, "paths": 369}, "r²SCAN": {"forms": 29, "paths": 19, "further_tops_looked_at": 8}}, "forms": [{"form": "A", "antisites": ["Co on Si, 4.1 Å from the empty site"], "atoms_between_sites": ["Co", "Si"], "element_of_the_empty_site": "Co", "emptiest_Co_site_before_it_was_emptied": {"height_A": -1.37, "neighbours_A": {"Si": [2.16, 2.22, 2.24]}, "next_atom_beyond_those_A": 2.5, "Voronoi_volume_A3": 13.3}, "nearest_atom_to_that_site_now_A": 1.74, "host_atoms_well_off_their_sites": 2, "over_the_lowest_form_eV": {"r²SCAN": 0.0}}, {"form": "B", "antisites": ["Co on Si, 4.8 Å from the empty site", "Co on Si, 4.8 Å from the empty site", "Si on Co, 3.9 Å from the empty site"], "atoms_between_sites": ["Si"], "element_of_the_empty_site": "Co", "emptiest_Co_site_before_it_was_emptied": {"height_A": -1.32, "neighbours_A": {"O": [2.2], "Si": [2.2, 2.28, 2.38, 2.57], "Co": [2.53, 2.7, 2.71]}, "next_atom_beyond_those_A": 2.79, "Voronoi_volume_A3": 12.3}, "nearest_atom_to_that_site_now_A": 1.85, "host_atoms_well_off_their_sites": 1, "over_the_lowest_form_eV": {"r²SCAN": 0.11}}, {"form": "C", "emptiest_Si_site_before_it_was_emptied": {"height_A": -1.03, "neighbours_A": {"O": [1.87]}, "next_atom_beyond_those_A": 2.31, "Voronoi_volume_A3": 11.6}, "nearest_atom_to_that_site_now_A": 1.86, "host_atoms_well_off_their_sites": 2, "over_the_lowest_form_eV": {"r²SCAN": 0.16}}, {"form": "D", "emptiest_Si_site_before_it_was_emptied": {"height_A": -3.33, "neighbours_A": {"Co": [2.2, 2.22, 2.25, 2.31, 2.35, 2.39, 2.4], "Si": [2.48, 2.58, 2.62, 2.7]}, "next_atom_beyond_those_A": 3.33, "Voronoi_volume_A3": 9.9}, "nearest_atom_to_that_site_now_A": 1.82, "over_the_lowest_form_eV": {"r²SCAN": 0.18}}, {"form": "E", "emptiest_Si_site_before_it_was_emptied": {"height_A": -1.21, "neighbours_A": {"Co": [2.28, 2.28, 2.3, 2.35, 2.37], "O": [2.46], "Si": [2.46, 2.67, 2.73]}, "next_atom_beyond_those_A": 3.26, "Voronoi_volume_A3": 13.6}, "nearest_atom_to_that_site_now_A": 1.45, "host_atoms_well_off_their_sites": 1, "over_the_lowest_form_eV": {"r²SCAN": 0.24}}, {"form": "F", "antisites": ["Co on Si, 4.8 Å from the empty site"], "atoms_between_sites": ["Si"], "element_of_the_empty_site": "Co", "emptiest_Co_site_before_it_was_emptied": {"height_A": -1.32, "neighbours_A": {"O": [2.2], "Si": [2.2, 2.28, 2.38, 2.57], "Co": [2.53, 2.7, 2.71]}, "next_atom_beyond_those_A": 2.79, "Voronoi_volume_A3": 12.3}, "nearest_atom_to_that_site_now_A": 1.87, "host_atoms_well_off_their_sites": 1, "over_the_lowest_form_eV": {"r²SCAN": 0.24}}, {"form": "G", "antisites": ["Co on Si, 3.9 Å from the empty site", "Co on Si, 4.6 Å from the empty site", "Si on Co, 4.3 Å from the empty site"], "atoms_between_sites": ["Co"], "element_of_the_empty_site": "Co", "emptiest_Co_site_before_it_was_emptied": {"height_A": -1.33, "neighbours_A": {"Si": [2.19, 2.22, 2.34, 2.38, 2.74], "Co": [2.39, 2.49, 2.54]}, "next_atom_beyond_those_A": 3.11, "Voronoi_volume_A3": 13.2}, "nearest_atom_to_that_site_now_A": 1.53, "host_atoms_well_off_their_sites": 1, "over_the_lowest_form_eV": {"r²SCAN": 0.4}}, {"form": "H", "emptiest_Si_site_before_it_was_emptied": {"height_A": -1.87, "neighbours_A": {"Co": [2.26, 2.29, 2.29, 2.41, 2.44, 2.49], "Si": [2.54, 2.7, 2.71, 2.71, 2.79], "O": [2.88]}, "next_atom_beyond_those_A": 3.23, "Voronoi_volume_A3": 12.0}, "nearest_atom_to_that_site_now_A": 1.53, "host_atoms_well_off_their_sites": 4, "over_the_lowest_form_eV": {"r²SCAN": 0.43}}, {"form": "I", "emptiest_Si_site_before_it_was_emptied": {"height_A": -1.03, "neighbours_A": {"O": [1.87]}, "next_atom_beyond_those_A": 2.31, "Voronoi_volume_A3": 11.6}, "nearest_atom_to_that_site_now_A": 2.17, "host_atoms_well_off_their_sites": 1, "over_the_lowest_form_eV": {"r²SCAN": 0.58}}, {"form": "J", "emptiest_Si_site_before_it_was_emptied": {"height_A": -1.87, "neighbours_A": {"Co": [2.26, 2.29, 2.29, 2.41, 2.44, 2.49], "Si": [2.54, 2.7, 2.71, 2.71, 2.79], "O": [2.88]}, "next_atom_beyond_those_A": 3.23, "Voronoi_volume_A3": 12.0}, "nearest_atom_to_that_site_now_A": 2.3, "over_the_lowest_form_eV": {"r²SCAN": 0.76}}, {"form": "K", "emptiest_Si_site_before_it_was_emptied": {"height_A": -1.68, "neighbours_A": {"Co": [2.27, 2.37, 2.38, 2.38, 2.4, 2.57], "Si": [2.7, 2.79, 2.86, 2.89]}, "next_atom_beyond_those_A": 3.27, "Voronoi_volume_A3": 14.6}, "nearest_atom_to_that_site_now_A": 2.3, "host_atoms_well_off_their_sites": 1, "over_the_lowest_form_eV": {"r²SCAN": 0.8}}, {"form": "L", "emptiest_Si_site_before_it_was_emptied": {"height_A": -1.27, "neighbours_A": {"Co": [2.21, 2.25, 2.29, 2.36, 2.42], "Si": [2.54, 2.57, 2.64], "O": [2.86]}, "next_atom_beyond_those_A": 3.24, "Voronoi_volume_A3": 14.1}, "nearest_atom_to_that_site_now_A": 2.21, "host_atoms_well_off_their_sites": 1, "over_the_lowest_form_eV": {"r²SCAN": 0.86}}, {"form": "M", "emptiest_Si_site_before_it_was_emptied": {"height_A": -3.97, "neighbours_A": {"Co": [2.23, 2.3, 2.32, 2.33, 2.39, 2.45, 2.46], "Si": [2.7, 2.72, 2.72, 2.73, 2.78, 2.79]}, "next_atom_beyond_those_A": 3.58, "Voronoi_volume_A3": 10.7}, "nearest_atom_to_that_site_now_A": 2.22, "over_the_lowest_form_eV": {"r²SCAN": 1.01}}, {"form": "N", "emptiest_Si_site_before_it_was_emptied": {"height_A": -4.0, "neighbours_A": {"Co": [2.28, 2.3, 2.31, 2.34, 2.35, 2.42, 2.42], "Si": [2.62, 2.7, 2.71, 2.72, 2.75, 2.78]}, "next_atom_beyond_those_A": 3.6, "Voronoi_volume_A3": 10.5}, "nearest_atom_to_that_site_now_A": 2.21, "over_the_lowest_form_eV": {"r²SCAN": 1.04}}, {"form": "O", "emptiest_Si_site_before_it_was_emptied": {"height_A": -1.78, "neighbours_A": {"Co": [2.27, 2.3, 2.31, 2.33, 2.35, 2.52], "Si": [2.57, 2.73, 2.73, 2.77, 2.8, 2.83]}, "next_atom_beyond_those_A": 3.15, "Voronoi_volume_A3": 12.3}, "nearest_atom_to_that_site_now_A": 2.33, "over_the_lowest_form_eV": {"r²SCAN": 1.09}}, {"form": "P", "emptiest_Si_site_before_it_was_emptied": {"height_A": -3.28, "neighbours_A": {"Co": [2.22, 2.26, 2.3, 2.31, 2.38, 2.42, 2.43], "Si": [2.7, 2.7, 2.7, 2.71, 2.73, 2.75]}, "next_atom_beyond_those_A": 3.56, "Voronoi_volume_A3": 10.4}, "nearest_atom_to_that_site_now_A": 1.94, "host_atoms_well_off_their_sites": 1, "over_the_lowest_form_eV": {"r²SCAN": 1.11}}, {"form": "Q", "emptiest_Si_site_before_it_was_emptied": {"height_A": -3.9, "neighbours_A": {"Co": [2.27, 2.31, 2.33, 2.35, 2.36, 2.43, 2.49, 2.75], "Si": [2.6, 2.71, 2.75, 2.75, 2.77]}, "next_atom_beyond_those_A": 3.32, "Voronoi_volume_A3": 10.7}, "nearest_atom_to_that_site_now_A": 2.25, "over_the_lowest_form_eV": {"r²SCAN": 1.14}}, {"form": "R", "emptiest_Si_site_before_it_was_emptied": {"height_A": -4.07, "neighbours_A": {"Co": [2.26, 2.27, 2.32, 2.33, 2.39, 2.39, 2.42], "Si": [2.68, 2.71, 2.72, 2.74, 2.76, 2.86]}, "next_atom_beyond_those_A": 3.51, "Voronoi_volume_A3": 10.6}, "nearest_atom_to_that_site_now_A": 2.28, "host_atoms_well_off_their_sites": 1, "over_the_lowest_form_eV": {"r²SCAN": 1.19}}, {"form": "S", "emptiest_Si_site_before_it_was_emptied": {"height_A": -3.28, "neighbours_A": {"Co": [2.22, 2.26, 2.3, 2.31, 2.38, 2.42, 2.43], "Si": [2.7, 2.7, 2.7, 2.71, 2.73, 2.75]}, "next_atom_beyond_those_A": 3.56, "Voronoi_volume_A3": 10.4}, "nearest_atom_to_that_site_now_A": 2.28, "over_the_lowest_form_eV": {"r²SCAN": 1.3}}], "main_hops": [{"hop": 1, "between_forms": ["N", "D"], "atoms_that_move_A": [["Si", 2.39]], "Si_at_the_top": {"height_A": -3.88, "neighbours_A": {"Co": [2.1, 2.13, 2.18, 2.41, 2.45], "Si": [2.31]}, "next_atom_beyond_those_A": 2.81, "Voronoi_volume_A3": 11.8, "Bader_charge_e": 0.8, "moment_muB": -0.02}, "top_over_its_two_ends_eV": {"r²SCAN": [0.4, 1.26]}, "top_over_the_lowest_form_eV": {"r²SCAN": 1.44}}, {"hop": 2, "between_forms": ["S", "J"], "atoms_that_move_A": [["Si", 2.41]], "Si_at_the_top": {"height_A": -2.5, "neighbours_A": {"Co": [2.12, 2.2, 2.23, 2.41, 2.47], "Si": [2.34]}, "next_atom_beyond_those_A": 2.91, "Voronoi_volume_A3": 13.5, "Bader_charge_e": 0.74, "moment_muB": -0.01}, "top_over_its_two_ends_eV": {"r²SCAN": [0.36, 0.9]}, "top_over_the_lowest_form_eV": {"r²SCAN": 1.66}}, {"hop": 3, "between_forms": ["P", "S"], "atoms_that_move_A": [["Co", 1.47]], "Co_at_the_top": {"height_A": -1.54, "neighbours_A": {"Si": [2.18, 2.2, 2.6, 2.71], "Co": [2.2, 2.42, 2.53]}, "next_atom_beyond_those_A": 3.1, "Voronoi_volume_A3": 14.4, "Bader_charge_e": -0.22, "moment_muB": 1.3}, "top_over_its_two_ends_eV": {"r²SCAN": [0.55, 0.37]}, "top_over_the_lowest_form_eV": {"r²SCAN": 1.67}}, {"hop": 4, "between_forms": ["P", "R"], "atoms_that_move_A": [["Si", 2.59], ["Si", 2.57]], "Si_at_the_top": {"height_A": -4.48, "neighbours_A": {"Co": [2.16, 2.2, 2.3, 2.39, 2.59, 2.67, 2.69], "Si": [2.28]}, "next_atom_beyond_those_A": 2.99, "Voronoi_volume_A3": 12.5, "Bader_charge_e": 0.46, "moment_muB": -0.04}, "top_over_its_two_ends_eV": {"r²SCAN": [0.57, 0.5]}, "top_over_the_lowest_form_eV": {"r²SCAN": 1.69}}, {"hop": 5, "between_forms": ["M", "Q"], "atoms_that_move_A": [["Si", 2.66], ["Si", 2.56]], "Si_at_the_top": {"height_A": -4.67, "neighbours_A": {"Co": [2.19, 2.2, 2.29, 2.3, 2.5], "Si": [2.34]}, "next_atom_beyond_those_A": 2.9, "Voronoi_volume_A3": 13.1, "Bader_charge_e": 0.57, "moment_muB": -0.01}, "top_over_its_two_ends_eV": {"r²SCAN": [0.75, 0.61]}, "top_over_the_lowest_form_eV": {"r²SCAN": 1.76}}, {"hop": 6, "between_forms": ["L", "K"], "atoms_that_move_A": [["Si", 3.63]], "Si_at_the_top": {"height_A": -1.3, "neighbours_A": {"Co": [2.13, 2.22, 2.28, 2.42], "Si": [2.65]}, "next_atom_beyond_those_A": 2.9, "Voronoi_volume_A3": 16.5, "Bader_charge_e": 0.55, "moment_muB": -0.06}, "top_over_its_two_ends_eV": {"r²SCAN": [0.93, 0.99]}, "top_over_the_lowest_form_eV": {"r²SCAN": 1.79}}, {"hop": 7, "between_forms": ["O", "S"], "atoms_that_move_A": [["Si", 2.5]], "Si_at_the_top": {"height_A": -2.21, "neighbours_A": {"Co": [2.17, 2.18, 2.2, 2.26], "Si": [2.34]}, "next_atom_beyond_those_A": 2.76, "Voronoi_volume_A3": 13.2, "Bader_charge_e": 0.63, "moment_muB": 0.02}, "top_over_its_two_ends_eV": {"r²SCAN": [0.89, 0.68]}, "top_over_the_lowest_form_eV": {"r²SCAN": 1.98}}], "lowest_route_along_[100]": {"hops_in_a_repeat": 9, "repeat_A": {"[100]": 8.76, "[010]": 0.0}, "highest_hop": 6, "migration_barrier_eV": {"r²SCAN": 1.79, "PBEsol": 1.65, "RPBE": 1.34}}, "lowest_route_along_[010]": {"hops_in_a_repeat": 12, "repeat_A": {"[100]": 4.38, "[010]": 17.53}, "highest_hop": 7, "migration_barrier_eV": {"r²SCAN": 1.98, "PBEsol": 2.17, "RPBE": 1.9}}}], "result": {"in the perfect crystal": {"migration_barrier_eV": {"r²SCAN": 1.07, "PBEsol": 1.03, "RPBE": 0.92}}, "along [100]": {"migration_barrier_eV": {"r²SCAN": 1.79, "PBEsol": 1.65, "RPBE": 1.34}}, "along [010]": {"migration_barrier_eV": {"r²SCAN": 1.98, "PBEsol": 2.17, "RPBE": 1.9}}, "segregation_energy_eV_negative_if_bound": {"r²SCAN": -1.36, "PBEsol": -1.5, "RPBE": -1.33}, "easiest_top_over_the_lowest_state_in_the_perfect_crystal_eV": {"r²SCAN": 0.43, "PBEsol": 0.16, "RPBE": 0.01}, "easiest_direction_less_the_perfect_crystal_eV": {"r²SCAN": 0.72, "PBEsol": 0.62, "RPBE": 0.42}, "agreement": "The methods agree on the sign. In r²SCAN, PBEsol and RPBE the migration barrier is higher along the interface. They span 0.30 eV, or 42% of the largest.", "with_the_segregation_energy_counted": {"about": "That difference plus the segregation energy is the change in the activation energy of the flux that this defect carries, while it's dilute and in equilibrium with the perfect crystal. A strongly bound one soon fills its sites, and then gains less. Another defect may carry more.", "easiest_direction_less_the_perfect_crystal_eV": {"r²SCAN": -0.64, "PBEsol": -0.87, "RPBE": -0.91}, "agreement": "The methods agree on the sign. In r²SCAN, PBEsol and RPBE that flux has a lower activation energy along the interface. They span 0.27 eV, or 30% of the largest."}, "log10_rates": {"about": "The common logarithm of (kT/h) exp(−E/kT), per second, with that migration barrier as E. The prefactor is assumed, and entropies and correlation are left out, so it may be off by a few powers of ten. It's for a defect that is already there.", "at_100_C": {"easiest direction": {"r²SCAN": -11.3, "PBEsol": -9.4, "RPBE": -5.2, "spread": 6.1}, "perfect crystal": {"r²SCAN": -1.6, "PBEsol": -1.0, "RPBE": 0.5, "spread": 2.1}}, "at_400_C": {"easiest direction": {"r²SCAN": -0.3, "PBEsol": 0.8, "RPBE": 3.1, "spread": 3.4}, "perfect crystal": {"r²SCAN": 5.1, "PBEsol": 5.4, "RPBE": 6.3, "spread": 1.2}}}}, "structures": {"of": "the Si vacancy, at the interface, relaxed in r²SCAN", "cell_A": [[8.7644, 0.0, 0.0], [-4.3822, 17.5288, 0.0], [0.4487, 0.4788, 22.386]], "interface_at_z_A": 11.19, "symbols": "Co Co Co Co Co Co Co Co Co Co Co Co Co Co Co Co O O O O O O O O O O O O O O Si Si Si Si Si Si Si Si Si Si Si Si Si Si Si Si Si Si Si Si Si Si Si Co Co Co Co Co Co Co Co Co Co Co Co Co Co Co Co Co Co Co Co Co Co Co Co Co Co Co Co Co Co Co Co Co Co Co Co Co Co Co Co Co Co Co Co Co Co Co Co Co Co Co Co Co Co Co Co Co Co Co Co Co Co Co Co O O O O O O O O O O O O O O O O O O O O O O O O O O O O O O O O O O O O O O O O O O O O O O O O O O O O O O O O O O O O O O O O O O O O O O Co Si Si Si Si Si Si Si Si Si Si Si Si Si Si Si Si Si Si Si Si Si Si Si Si Si Si Si Si Si Si Si Si Si Si Si Si Si Si Si Si Si Si Si Si Si Si Si Si Si Si Si Si Si Si Si Si Si Si Si Si Si Si Si Si Si Si Si Si Si Si Si Si Si Si Si Si Si Si Si Si Si Si Si Si Si Si Si Si Si Si Si Si", "lowest_form_A": [[6.09, 0.32, 0.77], [6.08, 4.74, 0.55], [6.12, 9.21, 0.72], [-2.66, 13.54, 0.8], [1.72, 0.31, 0.61], [1.71, 4.81, 0.56], [1.74, 9.0, 0.38], [1.7, 13.53, 0.73], [3.03, 15.62, 1.56], [7.42, 2.46, 1.52], [-1.41, 6.84, 1.45], [-1.29, 11.28, 1.37], [-1.38, 15.61, 1.59], [3.06, 2.44, 1.38], [3.08, 6.92, 1.45], [2.89, 11.21, 1.54], [-2.03, 13.55, 21.18], [6.08, 8.74, 21.4], [6.09, 3.86, 21.54], [1.16, 16.25, 21.25], [1.64, 10.84, 21.44], [2.26, 5.49, 21.06], [2.32, 0.68, 21.15], [5.6, 11.29, 20.96], [5.63, 6.3, 21.34], [5.6, 1.4, 21.22], [1.35, 13.19, 21.42], [1.5, 8.0, 21.43], [0.96, 2.95, 21.24], [5.34, 15.82, 21.3], [0.9, 15.66, 0.51], [4.96, 2.11, 0.06], [5.24, 7.02, 0.19], [-2.28, 12.12, 22.08], [-3.54, 15.67, 0.5], [0.88, 2.58, 0.45], [0.78, 6.86, 0.58], [0.8, 11.45, 0.41], [8.27, 0.21, 1.28], [-0.5, 4.6, 1.25], [-0.51, 8.98, 1.32], [-0.5, 13.46, 1.44], [3.87, 0.14, 1.44], [3.84, 4.6, 1.36], [3.88, 9.06, 1.36], [3.88, 13.31, 1.33], [-2.71, 14.77, 20.3], [5.92, 9.87, 20.24], [5.9, 5.01, 20.36], [1.41, 17.56, 20.33], [1.66, 12.05, 20.29], [1.94, 6.84, 20.29], [1.78, 1.91, 20.29], [0.81, 14.73, 2.85], [5.19, 1.6, 2.73], [5.18, 5.96, 2.69], [5.19, 10.34, 2.79], [5.16, 14.72, 2.78], [0.84, 1.57, 2.68], [0.84, 5.95, 2.71], [0.75, 10.29, 2.7], [3.95, 16.89, 3.68], [-0.4, 3.74, 3.6], [-0.44, 8.11, 3.63], [-0.46, 12.49, 3.69], [-0.44, 16.88, 3.71], [3.94, 3.73, 3.6], [3.94, 8.13, 3.64], [3.91, 12.49, 3.69], [6.14, 0.28, 4.94], [6.13, 4.64, 4.86], [6.12, 9.03, 4.9], [-2.65, 13.42, 4.95], [1.75, 0.29, 4.93], [1.76, 4.65, 4.87], [1.72, 9.05, 4.9], [1.73, 13.41, 4.98], [3.01, 15.64, 5.9], [7.4, 2.48, 5.8], [-1.37, 6.83, 5.77], [-1.39, 11.24, 5.86], [-1.35, 15.63, 5.91], [3.02, 2.45, 5.83], [3.01, 6.85, 5.81], [2.97, 11.23, 5.86], [0.87, 14.67, 7.17], [5.22, 1.55, 7.06], [5.2, 5.91, 7.06], [5.16, 10.26, 7.08], [5.17, 14.74, 7.13], [0.77, 1.56, 7.09], [0.84, 5.92, 7.07], [0.77, 10.3, 7.13], [3.91, 16.89, 8.14], [-0.41, 3.79, 7.96], [-0.42, 8.09, 7.95], [-0.55, 12.58, 7.99], [-0.44, 16.94, 8.12], [3.95, 3.77, 7.92], [3.9, 8.1, 8.06], [3.92, 12.52, 8.0], [5.41, 0.88, 9.56], [6.17, 4.72, 9.2], [6.17, 8.92, 9.16], [-2.7, 13.59, 9.24], [1.68, 0.38, 9.21], [1.73, 4.68, 9.27], [1.74, 9.01, 9.37], [2.86, 11.16, 9.96], [2.07, 13.39, 9.51], [7.21, 2.67, 9.86], [-1.29, 6.98, 10.14], [0.56, 11.24, 9.58], [1.67, 15.97, 9.38], [3.08, 2.54, 10.1], [2.99, 6.73, 10.24], [5.4, 11.18, 9.42], [4.39, 13.03, 12.02], [4.01, 8.15, 11.52], [4.21, 2.72, 11.99], [0.14, 14.77, 11.91], [0.12, 9.88, 12.22], [0.21, 4.94, 11.89], [3.76, 17.68, 11.67], [-1.6, 11.85, 12.11], [7.12, 6.77, 11.98], [6.48, 1.88, 12.74], [2.57, 14.82, 12.56], [2.49, 9.78, 12.78], [2.52, 4.51, 12.8], [-1.13, 17.01, 11.93], [4.67, 14.64, 14.06], [4.86, 9.28, 13.79], [4.75, 4.21, 14.12], [0.56, 16.64, 13.87], [0.41, 11.99, 13.85], [0.44, 6.8, 13.7], [0.3, 1.88, 13.55], [-1.47, 10.2, 14.22], [7.31, 4.97, 13.98], [3.04, 17.49, 14.23], [2.9, 12.73, 14.2], [2.98, 7.42, 13.92], [2.86, 2.3, 14.18], [-1.55, 15.09, 13.87], [-2.44, 13.06, 15.41], [6.46, 8.13, 15.53], [6.55, 3.11, 15.67], [2.08, 15.71, 15.81], [1.94, 10.83, 15.69], [1.87, 5.74, 15.63], [1.4, 0.59, 15.54], [5.5, 10.58, 16.02], [5.8, 5.62, 16.05], [5.54, 0.68, 15.94], [1.08, 13.29, 16.05], [1.22, 8.29, 15.7], [1.05, 3.22, 15.78], [-2.86, 15.53, 16.14], [4.54, 12.57, 17.33], [4.72, 7.59, 17.39], [4.76, 2.64, 17.56], [0.19, 15.27, 17.57], [0.14, 9.97, 17.39], [0.15, 4.92, 17.5], [4.44, 17.11, 17.59], [-1.66, 11.9, 17.65], [7.29, 6.99, 17.75], [7.23, 1.69, 17.73], [2.64, 14.3, 17.95], [2.69, 9.28, 17.66], [2.75, 4.31, 17.58], [-1.64, 17.26, 17.59], [4.91, 14.17, 19.34], [4.75, 9.52, 19.22], [4.75, 4.62, 19.32], [0.36, 17.41, 19.12], [0.46, 11.84, 19.23], [0.65, 6.78, 19.29], [0.7, 1.54, 19.13], [-1.43, 10.0, 19.47], [7.31, 5.16, 19.61], [2.92, 17.57, 19.74], [3.06, 12.26, 19.51], [3.19, 7.43, 19.47], [3.05, 2.62, 19.57], [-1.51, 15.44, 19.48], [-0.2, 13.84, 9.97], [1.69, 16.94, 2.82], [6.04, 3.8, 2.65], [6.04, 8.18, 2.73], [-2.73, 12.52, 2.78], [-2.72, 16.95, 2.78], [1.71, 3.8, 2.69], [1.69, 8.21, 2.7], [1.66, 12.57, 2.8], [3.05, 14.74, 3.64], [7.45, 1.6, 3.57], [-1.33, 5.96, 3.53], [-1.35, 10.37, 3.55], [-1.34, 14.74, 3.66], [3.06, 1.6, 3.56], [3.06, 5.99, 3.54], [3.04, 10.36, 3.59], [0.88, 15.57, 5.06], [5.27, 2.42, 4.93], [5.26, 6.78, 4.92], [5.24, 11.18, 4.99], [-3.5, 15.57, 5.01], [0.88, 2.42, 4.95], [0.88, 6.79, 4.93], [0.85, 11.18, 5.0], [8.26, 0.23, 5.82], [-0.49, 4.61, 5.73], [-0.52, 9.0, 5.77], [-0.52, 13.4, 5.84], [3.88, 0.23, 5.83], [3.89, 4.6, 5.74], [3.86, 8.98, 5.77], [3.86, 13.38, 5.84], [1.69, 16.98, 7.29], [6.1, 3.75, 7.17], [6.06, 8.14, 7.09], [-2.74, 12.53, 7.22], [-2.68, 16.97, 7.19], [1.7, 3.76, 7.12], [1.7, 8.17, 7.15], [1.68, 12.5, 7.34], [3.08, 14.74, 8.07], [7.41, 1.56, 7.99], [-1.29, 6.0, 7.93], [-1.36, 10.46, 8.09], [-1.2, 14.81, 8.12], [3.16, 1.63, 8.06], [3.05, 5.98, 7.94], [3.04, 10.33, 7.96], [1.67, 14.77, 11.2], [5.64, 2.14, 11.35], [5.3, 6.79, 9.34], [-3.25, 15.72, 9.4], [0.8, 2.45, 9.5], [0.85, 6.84, 9.44], [1.58, 10.06, 11.42], [3.05, 17.58, 10.17], [-0.48, 4.74, 10.17], [-0.49, 9.12, 10.0], [-1.5, 12.06, 10.46], [-0.89, 17.67, 10.43], [4.04, 4.7, 9.93], [4.12, 9.22, 10.13], [4.22, 12.91, 10.39], [-0.65, 11.02, 13.12], [-0.7, 5.95, 12.94], [7.82, 0.98, 13.04], [3.63, 13.79, 13.22], [3.6, 8.64, 13.04], [3.61, 3.43, 13.33], [-0.52, 15.89, 12.93], [-2.71, 14.57, 14.86], [6.01, 9.54, 14.88], [6.11, 4.48, 14.95], [1.69, 17.02, 14.96], [1.58, 12.21, 14.95], [1.63, 7.06, 14.75], [1.38, 2.0, 14.77], [5.88, 12.04, 16.6], [6.07, 7.08, 16.69], [6.0, 2.01, 16.74], [1.49, 14.64, 16.86], [1.5, 9.59, 16.61], [1.46, 4.53, 16.64], [-2.97, 17.02, 16.71], [-0.62, 10.94, 18.43], [-0.52, 5.96, 18.55], [8.2, 0.72, 18.58], [3.8, 13.34, 18.54], [3.83, 8.45, 18.42], [3.82, 3.54, 18.51], [-0.64, 16.33, 18.46], [1.91, 5.14, 11.43]], "top_of_the_easiest_route_A": [[6.09, 0.32, 0.77], [6.08, 4.74, 0.55], [6.12, 9.21, 0.72], [-2.66, 13.54, 0.8], [1.72, 0.31, 0.61], [1.71, 4.81, 0.56], [1.74, 9.0, 0.38], [1.7, 13.53, 0.73], [3.03, 15.62, 1.56], [7.42, 2.46, 1.52], [-1.41, 6.84, 1.45], [-1.29, 11.28, 1.37], [-1.38, 15.61, 1.59], [3.06, 2.44, 1.38], [3.08, 6.92, 1.45], [2.89, 11.21, 1.54], [-2.03, 13.55, 21.18], [6.08, 8.74, 21.4], [6.09, 3.86, 21.54], [1.16, 16.25, 21.25], [1.64, 10.84, 21.44], [2.26, 5.49, 21.06], [2.32, 0.68, 21.15], [5.6, 11.29, 20.96], [5.63, 6.3, 21.34], [5.6, 1.4, 21.22], [1.35, 13.19, 21.42], [1.5, 8.0, 21.43], [0.96, 2.95, 21.24], [5.34, 15.82, 21.3], [0.9, 15.66, 0.51], [4.96, 2.11, 0.06], [5.24, 7.02, 0.19], [-2.28, 12.12, 22.08], [-3.54, 15.67, 0.5], [0.88, 2.58, 0.45], [0.78, 6.86, 0.58], [0.8, 11.45, 0.41], [8.27, 0.21, 1.28], [-0.5, 4.6, 1.25], [-0.51, 8.98, 1.32], [-0.5, 13.46, 1.44], [3.87, 0.14, 1.44], [3.84, 4.6, 1.36], [3.88, 9.06, 1.36], [3.88, 13.31, 1.33], [-2.71, 14.77, 20.3], [5.92, 9.87, 20.24], [5.9, 5.01, 20.36], [1.41, 17.56, 20.33], [1.66, 12.05, 20.29], [1.94, 6.84, 20.29], [1.78, 1.91, 20.29], [0.8, 14.73, 2.84], [5.19, 1.59, 2.75], [5.18, 5.95, 2.68], [5.19, 10.34, 2.79], [5.15, 14.71, 2.78], [0.82, 1.57, 2.68], [0.83, 5.94, 2.71], [0.75, 10.29, 2.69], [3.93, 16.89, 3.68], [-0.42, 3.73, 3.6], [-0.44, 8.1, 3.61], [-0.47, 12.48, 3.67], [-0.46, 16.88, 3.7], [3.93, 3.72, 3.6], [3.94, 8.12, 3.64], [3.91, 12.48, 3.68], [6.12, 0.28, 4.96], [6.13, 4.63, 4.86], [6.1, 9.02, 4.89], [-2.68, 13.41, 4.95], [1.72, 0.27, 4.93], [1.73, 4.64, 4.87], [1.73, 9.03, 4.88], [1.72, 13.4, 4.97], [2.98, 15.62, 5.89], [7.4, 2.47, 5.85], [-1.37, 6.83, 5.76], [-1.39, 11.22, 5.84], [-1.41, 15.62, 5.86], [2.99, 2.45, 5.75], [3.01, 6.83, 5.8], [2.96, 11.22, 5.85], [0.78, 14.69, 7.12], [5.2, 1.51, 7.11], [5.22, 5.92, 7.04], [5.16, 10.29, 7.11], [5.13, 14.71, 7.17], [0.73, 1.53, 7.08], [0.82, 5.92, 7.06], [0.82, 10.24, 7.05], [3.88, 16.87, 8.2], [-0.45, 3.75, 8.04], [-0.43, 8.11, 7.93], [-0.54, 12.58, 8.04], [-0.47, 16.84, 8.12], [3.92, 3.69, 7.79], [3.93, 8.08, 8.03], [3.87, 12.49, 8.03], [6.18, 0.45, 9.52], [6.23, 4.9, 9.29], [6.16, 9.06, 9.16], [-2.74, 13.34, 9.36], [1.67, 0.28, 9.2], [1.79, 4.71, 9.21], [1.79, 8.92, 9.37], [1.8, 13.17, 9.69], [3.88, 14.77, 9.8], [5.84, 2.77, 9.29], [-1.25, 7.04, 10.14], [0.68, 11.05, 9.42], [1.64, 15.74, 9.43], [4.04, 1.39, 9.62], [3.02, 6.72, 10.24], [2.93, 11.03, 9.99], [4.35, 12.68, 12.31], [4.05, 8.03, 11.57], [4.62, 2.37, 12.36], [0.19, 14.87, 12.1], [0.18, 9.97, 12.22], [0.29, 4.88, 11.84], [4.19, 17.45, 11.85], [-1.16, 12.17, 11.95], [7.24, 6.79, 12.0], [7.07, 1.98, 12.38], [2.58, 14.63, 12.72], [2.51, 9.65, 12.81], [2.69, 4.24, 12.64], [-1.26, 16.98, 12.2], [4.88, 14.66, 13.94], [4.95, 9.28, 13.74], [4.86, 4.38, 14.05], [0.69, 16.83, 13.89], [0.61, 12.04, 13.86], [0.62, 6.78, 13.61], [0.62, 1.88, 13.55], [-1.52, 10.48, 14.07], [7.47, 4.99, 14.0], [3.15, 17.67, 14.27], [3.07, 12.82, 14.57], [3.13, 7.39, 14.04], [3.08, 2.4, 14.44], [-1.32, 15.17, 14.23], [-2.4, 13.1, 15.5], [6.6, 8.3, 15.53], [6.55, 3.22, 15.69], [2.13, 15.76, 15.8], [1.94, 10.84, 15.78], [1.88, 5.7, 15.63], [1.55, 0.57, 15.55], [5.5, 10.64, 15.96], [5.91, 5.78, 15.98], [5.66, 0.75, 16.03], [1.05, 13.34, 16.12], [1.25, 8.27, 15.7], [1.07, 3.17, 15.88], [-3.02, 15.54, 16.23], [4.53, 12.56, 17.36], [4.75, 7.69, 17.33], [4.7, 2.72, 17.51], [0.2, 15.36, 17.54], [0.11, 9.93, 17.39], [0.1, 4.97, 17.46], [4.33, 17.27, 17.5], [-1.68, 11.88, 17.7], [7.3, 7.09, 17.77], [7.19, 1.89, 17.86], [2.65, 14.36, 17.96], [2.65, 9.26, 17.71], [2.68, 4.38, 17.68], [-1.73, 17.24, 17.69], [4.91, 14.2, 19.33], [4.74, 9.52, 19.22], [4.74, 4.63, 19.33], [0.34, 17.44, 19.14], [0.48, 11.82, 19.22], [0.66, 6.78, 19.28], [0.7, 1.56, 19.13], [-1.42, 9.98, 19.5], [7.3, 5.19, 19.59], [2.91, 17.59, 19.72], [3.05, 12.29, 19.52], [3.21, 7.39, 19.46], [3.06, 2.62, 19.58], [-1.47, 15.41, 19.51], [-0.59, 14.89, 9.93], [1.68, 16.95, 2.82], [6.03, 3.79, 2.65], [6.04, 8.17, 2.72], [-2.74, 12.51, 2.78], [-2.73, 16.94, 2.78], [1.7, 3.8, 2.69], [1.69, 8.2, 2.69], [1.66, 12.57, 2.79], [3.03, 14.73, 3.63], [7.43, 1.6, 3.58], [-1.33, 5.95, 3.52], [-1.36, 10.36, 3.54], [-1.36, 14.73, 3.64], [3.04, 1.58, 3.55], [3.06, 5.98, 3.54], [3.04, 10.36, 3.58], [0.86, 15.57, 5.03], [5.25, 2.41, 4.98], [5.25, 6.77, 4.91], [5.24, 11.17, 4.99], [-3.55, 15.55, 5.01], [0.84, 2.4, 4.93], [0.88, 6.78, 4.92], [0.85, 11.17, 4.96], [8.21, 0.21, 5.84], [-0.5, 4.59, 5.75], [-0.53, 8.99, 5.73], [-0.53, 13.36, 5.81], [3.86, 0.21, 5.83], [3.87, 4.62, 5.7], [3.87, 8.98, 5.76], [3.86, 13.35, 5.82], [1.68, 16.94, 7.33], [6.11, 3.79, 7.18], [6.07, 8.16, 7.09], [-2.74, 12.54, 7.21], [-2.77, 16.89, 7.2], [1.71, 8.12, 7.14], [1.62, 12.48, 7.34], [2.89, 14.6, 7.91], [7.49, 1.62, 8.14], [-1.29, 6.02, 7.9], [-1.24, 10.42, 8.02], [-1.38, 14.67, 7.89], [2.91, 1.57, 7.82], [1.64, 3.73, 7.13], [3.0, 10.29, 7.92], [1.67, 14.6, 11.35], [5.82, 1.93, 11.32], [5.32, 6.86, 9.36], [5.24, 11.1, 9.44], [-2.88, 15.62, 9.69], [3.63, 3.55, 9.89], [0.9, 6.84, 9.41], [1.65, 9.99, 11.44], [3.49, 16.88, 10.47], [-0.39, 4.84, 10.09], [-0.48, 9.14, 10.0], [-0.8, 12.57, 10.38], [-1.07, 17.08, 10.55], [3.14, 5.93, 7.97], [4.04, 9.02, 10.14], [4.08, 12.79, 10.69], [-0.5, 11.19, 13.06], [-0.57, 5.93, 12.91], [8.15, 0.97, 13.03], [3.72, 13.7, 13.39], [3.68, 8.57, 13.08], [3.84, 3.35, 13.37], [-0.44, 15.97, 13.15], [-2.64, 14.61, 14.97], [6.08, 9.66, 14.82], [6.2, 4.59, 14.93], [1.82, 17.14, 15.01], [1.65, 12.25, 15.08], [1.71, 7.04, 14.76], [1.57, 2.02, 14.86], [5.87, 12.06, 16.64], [6.14, 7.22, 16.65], [6.01, 2.14, 16.78], [1.51, 14.71, 16.87], [1.49, 9.56, 16.64], [1.44, 4.54, 16.67], [-3.02, 17.06, 16.75], [-0.62, 10.91, 18.44], [-0.53, 6.0, 18.54], [8.16, 0.82, 18.58], [3.79, 13.37, 18.54], [3.84, 8.44, 18.42], [3.78, 3.57, 18.54], [-0.66, 16.35, 18.5], [2.03, 5.04, 11.39]]}, "notes_on_the_results": {"doubts": ["For the Si vacancy, at the interface: in r²SCAN, PBEsol and RPBE, the cell without the defect is magnetic, which may be an artefact.", "For the Si vacancy, at the interface: the final single point at its lowest form is magnetic, which lowers it by 2.76 eV in r²SCAN, 0.08 eV in PBEsol and 0.34 eV in RPBE, and it wasn't relaxed in that state.", "For the Si vacancy, at the interface: the final single point at its highest point along [100] is magnetic, which lowers it by 2.52 eV in r²SCAN, 0.06 eV in PBEsol and 0.27 eV in RPBE, and it wasn't relaxed in that state.", "For the Si vacancy, at the interface: the final single point at its highest point along [010] is magnetic, which lowers it by 2.65 eV in r²SCAN and 0.23 eV in RPBE, and it wasn't relaxed in that state.", "For the Si vacancy, in the perfect crystal: the final single point at its lowest form is magnetic, which lowers it by 0.19 eV in r²SCAN, and it wasn't relaxed in that state.", "For the Si vacancy, in the perfect crystal: the final single point at its highest point in any direction is magnetic, which lowers it by 0.16 eV in r²SCAN, and it wasn't relaxed in that state.", "r²SCAN gives CoSi moments here that are probably that functional's error, and which have moved its values at such interfaces by up to about 30%. So the other methods are the better guide."]}, "run_times": ["search for forms and paths on the learned potential PET-MAD (280 atoms): 36,493 s on 16 vCPUs (AMD EPYC).", "r²SCAN relaxations of forms, paths and saddles in the DFT code, 48 runs (280 atoms): 476 to 5,478 s each on 16 vCPUs (AMD EPYC, Intel Xeon).", "search for forms and paths on the learned potential PET-MAD, 7 runs (127 to 280 atoms): 3 to 5,363 s each on 8 vCPUs (AMD EPYC, Intel Xeon).", "r²SCAN single point, with a search for lower electronic states, in the DFT code, 26 runs (280 atoms): 338 to 673 s each on one H100.", "PBEsol stresses of the perfect crystal, for its lattice, in the DFT code (8 atoms): 11 s on 16 vCPUs (AMD EPYC).", "PBEsol single point, with a search for lower electronic states, in the DFT code, 5 runs (127 to 280 atoms): 26 to 141 s each on one H100.", "RPBE stresses of the perfect crystal, for its lattice, in the DFT code (8 atoms): 11 s on 16 vCPUs (AMD EPYC).", "RPBE single point, with a search for lower electronic states, in the DFT code, 5 runs (127 to 280 atoms): 32 to 241 s each on one H100.", "r²SCAN single point, with a search for lower electronic states, in the DFT code, 2 runs (128 to 281 atoms): 40 to 598 s each on one H200.", "PBEsol single point, with a search for lower electronic states, in the DFT code, 2 runs (128 to 281 atoms): 23 to 128 s each on one H200.", "RPBE single point, with a search for lower electronic states, in the DFT code, 2 runs (128 to 281 atoms): 27 to 135 s each on one H200.", "r²SCAN relaxations of forms, paths and saddles in the DFT code, 6 runs (127 atoms): 204 to 696 s each on 8 vCPUs (AMD EPYC, Intel Xeon).", "r²SCAN single point, with a search for lower electronic states, in the DFT code, 8 runs (127 atoms): 1,449 to 9,848 s each on 16 vCPUs (AMD EPYC 9755, Intel Xeon 6975P-C, Intel Xeon Platinum 8259CL)."]}